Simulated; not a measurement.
{"formula": "Cm6OsBr10", "space_group": "P-1", "property": "a calculation that gave no result", "of": {"calculation": "a fit to the energies of spin orders", "settings": {"transition": "Néel"}}, "method": {"name": "a fit to the energies of spin orders, for the crystal as relaxed in r²SCAN+rVV10", "program": "The DFT code for the ground state"}, "notes": ["The remaining notes are on the crystal's structure and ground state.", "Nearly all the compounds of Cm from which the hull is built are copies of like elements' compounds, so a missing competing phase is likelier than usual.", "r²SCAN+rVV10 can choose the wrong magnetic order, or give one to a crystal that really has none."], "caution": "The crystal's structure or ground state is in some doubt; see the notes after the results.", "structure": {"cell": {"a": 7.469, "b": 9.245, "c": 9.229, "alpha": 109.37, "beta": 97.45, "gamma": 106.99}, "sites": [["Cm", "2i", 0.0201, 0.6964, 0.9031], ["Cm", "2i", 0.122, 0.0417, 0.7503], ["Cm", "2i", 0.3795, 0.1506, 0.1914], ["Os", "1a", 0, 0, 0], ["Br", "2i", 0.0949, 0.3704, 0.8228], ["Br", "2i", 0.1861, 0.7255, 0.6339], ["Br", "2i", 0.2693, 0.0836, 0.4633], ["Br", "2i", 0.3757, 0.4769, 0.2831], ["Br", "2i", 0.4482, 0.8207, 0.0858]], "relaxed_in": "r²SCAN+rVV10", "starting_structure": "a guess, made by putting other elements into another crystal's structure, with its cell estimated from like compounds, by learned potentials and a fit to DFT's volumes"}, "ground_state": {"method": "r²SCAN+rVV10", "program": "dft", "energy_above_hull_meV_per_atom": 10, "magnetic_order": "antiferromagnetic"}, "notes_on_the_results": {"notes": ["The calculation in r²SCAN+rVV10 gave no ordering temperature. The couplings were to be fitted to the energies of collinear orders. 15 runs were made, in cells of up to 34 atoms, of which 12 are left out, for moments that changed their sizes or directions. The k-meshes have 18 to 36 points. That leaves too few to fix the couplings, so there are no values. Spins that turn over or change size with their order don't follow a Heisenberg model.", "The remaining notes are on the crystal's structure and ground state.", "The ground state's band edges weren't searched for again with spin–orbit coupling, so its gap with that may be too wide.", "In r²SCAN+rVV10, a gap as narrow as this crystal's is often half the real one, or less."]}, "run_times": {"this_calculation": ["r²SCAN+rVV10 single point, 15 runs (spin-polarised): from 40 s to 8.8 min (both of those: 17 atoms, 36 k-points) on 16 vCPUs, summing to 38 min."]}}